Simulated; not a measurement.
{"subject": "Diffusion of Cl along the coherent interface of Rh(111) with Ru(0001)", "series": ["Solutes and the host's own atoms diffusing along the coherent interface of Rh(111) with Ru(0001), in which the moving element changes", "Diffusion of Cl along interfaces of Rh (fcc), in which the liner or cap changes"], "method": "Plane-wave PAW r²SCAN, at a cutoff of 450 eV, with no spin–orbit coupling, zero-point energy, tunnelling or entropy. The periodic cell has 132 sites and one defect, 9.3 Å from its images. Its size is fixed, as are the atoms at its second interface, 15.4 Å away through the Rh and 8.5 Å on the other side. The perfect crystal's cell has 108 sites, and meshes that are about as dense. A learned potential proposed the defect's forms and the hops between them, some of several atoms at once, from 4.5 Å into the Rh, where heights are negative, to 1.0 Å beyond the interface. The guest wasn't tried on the sites of the Ru or inside that, where it may lie lower. An optimiser of ours then relaxed on r²SCAN's forces the forms that might be lowest, and the forms and saddles of the lowest routes, aiming at 0.03 eV/Å, on 6 k-points and with a Gaussian smearing of 0.25 eV. Those runs had no spin. Hops in which atoms pass from site to site in a ring round the cell were left out. Each relaxed hop was traced from end to end, in steps that move no atom by more than about 1 Å, so a short one may have no points but its ends and its top. No frequencies were calculated. Each energy is a single point on 33 k-points, with a search for lower electronic states, extrapolated from a smearing of 0.15 eV. There the program solves a few k-points and interpolates to the rest, and the search's trials take a coarser mesh. The other methods are such single points on r²SCAN's deciding structures, on 33 k-points, scaled to their own volume of Rh: PBEsol (390 eV, lengths × 0.9943) and RPBE (390 eV, lengths × 1.0142). Lengths, charges and moments are r²SCAN's. A route is a chain of hops that carries Cl on without end, at least partly along the named direction, and its migration barrier is its highest point over that defect's lowest form. A guest and its vacancy or extra atom travel together, within about half the cell's width, so routes on which they part are left out. Each activation energy counts from the lowest state in its own cell, so where the interface binds the mover it can have a higher one than the crystal and still carry more. An activation energy adds the cost of forming that defect from the lowest state of Cl in the same cell, with the host's atoms taken from or given to the perfect crystal.", "known_errors": "In random cases without a gap, a second search, twice as hard and on another potential, changed the easiest direction's value by 0.03 eV on average (2% of the mean value), and by over 0.1 eV in 4 of 32, and the other direction's by 0.02 eV on average (1% of the mean value), and by over 0.1 eV in 3 of 32. In tests, mostly of metals' grain boundaries, a new search in a cell of about twice the area changed the easiest direction's value by 0.15 eV on average (8% of the mean value), and by over 0.1 eV in 7 of 12, and the other direction's by 0.13 eV on average (6% of the mean value), and by over 0.1 eV in 3 of 11. One ordered boundary or interface at 0 K isn't a real one, which is more disordered and has many routes.", "lab_check": "This sort missed its lab check, of activation energies along wires' interfaces. Differences between liners or caps were off by 0.39 eV, or 128% of their measured size. Real liners and caps are often amorphous, and ours are crystals.", "clean_interface": {"method": "r²SCAN", "surface_cells_of_wire_and_partner": [1, 1], "angle_between_their_shortest_lattice_vectors_deg": 0.0, "wire_strain_percent": 0, "partner_principal_strains_percent": [-0.6, -0.6], "wire_thickness_A": 15.4, "partner_thickness_A": 8.5, "wire_atoms_in_a_full_layer": 12, "wire_atoms_added_at_the_interface": 0, "wires_outer_layers": [{"atoms": 12, "spacing_from_the_partners_first_layer_A": 2.16}], "pairs_across_the_interface": {"Rh-Ru": {"shortest_A": 2.66, "within_3.46_A": {"pairs_per_nm2": 48.0, "mean_A": 2.66}}}, "work_of_separation_J_m2": 5.1, "work_of_parting_one_layer_within_the_wire_J_m2": 4.34, "found_by": "learned potentials' searches over translations and the number of the wire's atoms, with the lowest forms relaxed in r²SCAN. The orientation and termination were chosen, and the interface was kept sharp."}, "in_the_perfect_crystal": [{"defect": "Cl on a site", "searched": {"PET-MAD": {"starts": 5, "forms": 1}, "r²SCAN": {"forms": 1}}, "forms": [{"form": "A", "Cl": {"neighbours_A": {"Rh": [2.41, 2.41, 2.41, 2.41]}, "next_atom_beyond_those_A": 2.79, "Voronoi_volume_A3": 14.2, "from_the_nearest_Rh_site_A": 0.52, "Bader_charge_e": -0.4}, "over_the_lowest_form_eV": {"r²SCAN": 0.0}}], "lowest_form_over_the_lowest_state_of_Cl_here_eV": {"r²SCAN": 0.0, "PBEsol": 0.0, "RPBE": 0.0}}, {"defect": "Cl in place of Rh, with one Rh vacancy", "searched": {"PET-MAD": {"starts": 20, "forms": 5, "paths": 13}, "r²SCAN": {"forms": 2, "paths": 1, "further_tops_looked_at": 1}}, "forms": [{"form": "A", "Cl": {"neighbours_A": {"Rh": [2.36, 2.36, 2.36, 2.36]}, "next_atom_beyond_those_A": 3.04, "Voronoi_volume_A3": 17.0, "from_the_nearest_Rh_site_A": 1.34, "Bader_charge_e": -0.42}, "emptiest_Rh_site_before_it_was_emptied": {"neighbours_A": {"Rh": [2.69, 2.69, 2.69, 2.69, 2.69, 2.69, 2.69, 2.69, 2.69, 2.69, 2.69, 2.69]}, "next_atom_beyond_those_A": 3.8, "Voronoi_volume_A3": 13.7}, "nearest_atom_to_that_site_now_A": 1.35, "Cl_to_that_A": 1.35, "over_the_lowest_form_eV": {"r²SCAN": 0.0}}, {"form": "B", "Cl": {"neighbours_A": {"Rh": [2.41, 2.41, 2.42, 2.42]}, "next_atom_beyond_those_A": 2.76, "Voronoi_volume_A3": 14.3, "from_the_nearest_Rh_site_A": 0.54, "Bader_charge_e": -0.41}, "emptiest_Rh_site_before_it_was_emptied": {"neighbours_A": {"Rh": [2.69, 2.69, 2.69, 2.69, 2.69, 2.69, 2.69, 2.69, 2.69, 2.69, 2.69, 2.69]}, "next_atom_beyond_those_A": 3.8, "Voronoi_volume_A3": 13.7}, "nearest_atom_to_that_site_now_A": 2.59, "Cl_to_that_A": 4.21, "over_the_lowest_form_eV": {"r²SCAN": 1.24}}], "lowest_form_over_the_lowest_state_of_Cl_here_eV": {"r²SCAN": 0.44, "PBEsol": 0.79, "RPBE": 0.46}, "main_hops": [{"hop": 1, "between_forms": ["A", "B"], "atoms_that_move_A": [["Rh", 2.57], ["Cl", 1.02]], "Cl_at_the_top": {"neighbours_A": {"Rh": [2.35, 2.37, 2.38, 2.38, 2.45]}, "next_atom_beyond_those_A": 2.99, "Voronoi_volume_A3": 15.2, "Bader_charge_e": -0.4}, "top_over_its_two_ends_eV": {"r²SCAN": [2.29, 1.04]}, "top_over_the_lowest_form_eV": {"r²SCAN": 2.29}}], "lowest_route_in_any_direction": {"hops_in_a_repeat": 4, "repeat_A": 2.69, "highest_hop": 1, "migration_barrier_eV": {"r²SCAN": 2.29, "PBEsol": 2.39, "RPBE": 2.13}}}, {"defect": "Cl as an interstitial, or on a site beside an interstitial Rh atom", "searched": {"PET-MAD": {"starts": 44, "forms": 3, "paths": 24}, "r²SCAN": {"forms": 2, "paths": 1}}, "forms": [{"form": "A", "Cl": {"neighbours_A": {"Rh": [2.15, 2.15, 2.15, 2.15, 2.15, 2.15]}, "next_atom_beyond_those_A": 3.34, "Voronoi_volume_A3": 9.9, "from_the_nearest_Rh_site_A": 1.9, "Bader_charge_e": -0.42}, "over_the_lowest_form_eV": {"r²SCAN": 0.0}}, {"form": "B", "Cl": {"neighbours_A": {"Rh": [2.06, 2.06, 2.06, 2.06]}, "next_atom_beyond_those_A": 3.18, "Voronoi_volume_A3": 11.9, "from_the_nearest_Rh_site_A": 1.65, "Bader_charge_e": -0.31}, "over_the_lowest_form_eV": {"r²SCAN": 0.41}}], "lowest_form_over_the_lowest_state_of_Cl_here_eV": {"r²SCAN": 2.51, "PBEsol": 2.51, "RPBE": 2.36}, "main_hops": [{"hop": 1, "between_forms": ["B", "A"], "atoms_that_move_A": [["Cl", 1.65]], "Cl_at_the_top": {"neighbours_A": {"Rh": [2.04, 2.04, 2.04, 2.41, 2.61, 2.61, 2.62]}, "next_atom_beyond_those_A": 3.12, "Voronoi_volume_A3": 11.1, "Bader_charge_e": -0.4}, "top_over_its_two_ends_eV": {"r²SCAN": [0.95, 1.36]}, "top_over_the_lowest_form_eV": {"r²SCAN": 1.36}}], "lowest_route_in_any_direction": {"hops_in_a_repeat": 2, "repeat_A": 2.69, "highest_hop": 1, "migration_barrier_eV": {"r²SCAN": 1.36, "PBEsol": 1.51, "RPBE": 1.23}}}], "at_the_interface": [{"defect": "Cl on a site", "searched": {"PET-MAD": {"starts": 10, "forms": 2}, "r²SCAN": {"forms": 2}}, "forms": [{"form": "A", "Cl": {"height_A": -3.17, "neighbours_A": {"Rh": [2.35, 2.45, 2.45, 2.63, 2.72, 2.76, 2.85, 2.87, 2.89]}, "next_atom_beyond_those_A": 3.04, "Voronoi_volume_A3": 14.4, "from_the_nearest_Rh_site_A": 0.47, "Bader_charge_e": -0.42}, "over_the_lowest_form_eV": {"r²SCAN": 0.0}}], "lowest_form_over_the_lowest_state_of_Cl_here_eV": {"r²SCAN": 0.0, "PBEsol": 0.0, "RPBE": 0.0}}, {"defect": "Cl in place of Rh, with one Rh vacancy", "searched": {"PET-MAD": {"starts": 58, "forms": 23, "paths": 119}, "r²SCAN": {"forms": 4, "paths": 4, "further_tops_looked_at": 8}}, "forms": [{"form": "A", "Cl": {"height_A": -3.29, "neighbours_A": {"Rh": [2.36, 2.36, 2.38, 2.38]}, "next_atom_beyond_those_A": 3.04, "Voronoi_volume_A3": 17.2, "from_the_nearest_Rh_site_A": 1.31, "Bader_charge_e": -0.43}, "emptiest_Rh_site_before_it_was_emptied": {"height_A": -3.31, "neighbours_A": {"Rh": [2.68, 2.68, 2.68, 2.69, 2.69, 2.69, 2.69, 2.69, 2.69, 2.72, 2.72, 2.72]}, "next_atom_beyond_those_A": 3.8, "Voronoi_volume_A3": 13.8}, "nearest_atom_to_that_site_now_A": 1.37, "Cl_to_that_A": 1.37, "over_the_lowest_form_eV": {"r²SCAN": 0.0}}, {"form": "B", "Cl": {"height_A": -3.29, "neighbours_A": {"Rh": [2.36, 2.36, 2.38, 2.38]}, "next_atom_beyond_those_A": 3.04, "Voronoi_volume_A3": 17.2, "from_the_nearest_Rh_site_A": 1.3, "Bader_charge_e": -0.43}, "emptiest_Rh_site_before_it_was_emptied": {"height_A": -3.31, "neighbours_A": {"Rh": [2.68, 2.68, 2.68, 2.69, 2.69, 2.69, 2.69, 2.69, 2.69, 2.72, 2.72, 2.72]}, "next_atom_beyond_those_A": 3.8, "Voronoi_volume_A3": 13.8}, "nearest_atom_to_that_site_now_A": 1.39, "Cl_to_that_A": 1.39, "over_the_lowest_form_eV": {"r²SCAN": 0.01}}, {"form": "C", "Cl": {"height_A": -3.23, "neighbours_A": {"Rh": [2.34, 2.46, 2.53, 2.56, 2.67, 2.71, 2.9, 2.93, 3.0]}, "next_atom_beyond_those_A": 3.01, "Voronoi_volume_A3": 14.6, "from_the_nearest_Rh_site_A": 0.5, "Bader_charge_e": -0.42}, "emptiest_Rh_site_before_it_was_emptied": {"height_A": -3.31, "neighbours_A": {"Rh": [2.68, 2.68, 2.68, 2.69, 2.69, 2.69, 2.69, 2.69, 2.69, 2.72, 2.72, 2.72]}, "next_atom_beyond_those_A": 3.8, "Voronoi_volume_A3": 13.8}, "nearest_atom_to_that_site_now_A": 2.57, "Cl_to_that_A": 4.54, "over_the_lowest_form_eV": {"r²SCAN": 1.3}}], "lowest_form_over_the_lowest_state_of_Cl_here_eV": {"r²SCAN": 0.4, "PBEsol": 0.74, "RPBE": 0.44}, "main_hops": [{"hop": 1, "between_forms": ["A", "A"], "atoms_that_move_A": [["Rh", 2.74], ["Cl", 1.37]], "Cl_at_the_top": {"height_A": -3.0, "neighbours_A": {"Rh": [2.3, 2.44, 2.46, 2.49, 2.5, 2.75, 2.77, 2.81, 2.82]}, "next_atom_beyond_those_A": 3.1, "Voronoi_volume_A3": 13.5, "Bader_charge_e": -0.45}, "top_over_its_two_ends_eV": {"r²SCAN": [2.17, 2.17]}, "top_over_the_lowest_form_eV": {"r²SCAN": 2.17}}, {"hop": 2, "between_forms": ["A", "one that isn't listed"], "atoms_that_move_A": [["Rh", 2.49], ["Cl", 1.31]], "Cl_at_the_top": {"height_A": -3.29, "neighbours_A": {"Rh": [2.42, 2.42, 2.47, 2.47]}, "next_atom_beyond_those_A": 2.82, "Voronoi_volume_A3": 15.6, "Bader_charge_e": -0.43}, "top_over_the_lowest_form_eV": {"r²SCAN": 2.21}}, {"hop": 3, "between_forms": ["A", "one that isn't listed"], "atoms_that_move_A": [["Rh", 2.5], ["Cl", 1.46]], "Cl_at_the_top": {"height_A": -3.3, "neighbours_A": {"Rh": [2.41, 2.41, 2.46, 2.47]}, "next_atom_beyond_those_A": 2.83, "Voronoi_volume_A3": 15.6, "Bader_charge_e": -0.43}, "top_over_the_lowest_form_eV": {"r²SCAN": 2.21}}, {"hop": 4, "between_forms": ["A", "C"], "atoms_that_move_A": [["Rh", 2.61], ["Cl", 1.56]], "Cl_at_the_top": {"height_A": -3.29, "neighbours_A": {"Rh": [2.34, 2.37, 2.39, 2.4, 2.44]}, "next_atom_beyond_those_A": 3.0, "Voronoi_volume_A3": 15.4, "Bader_charge_e": -0.41}, "top_over_its_two_ends_eV": {"r²SCAN": [2.25, 0.94]}, "top_over_the_lowest_form_eV": {"r²SCAN": 2.25}}], "lowest_route_along_[-101]": {"hops_in_a_repeat": 7, "repeat_A": {"[-101]": 1.34, "[1-21]": 2.33}, "highest_hop": 4, "migration_barrier_eV": {"r²SCAN": 2.25, "PBEsol": 2.35, "RPBE": 2.08}}, "lowest_route_along_[1-21]": {"hops_in_a_repeat": 7, "repeat_A": {"[-101]": 1.34, "[1-21]": 2.33}, "highest_hop": 4, "migration_barrier_eV": {"r²SCAN": 2.25, "PBEsol": 2.35, "RPBE": 2.08}}}, {"defect": "Cl as an interstitial, or on a site beside an interstitial Rh atom", "searched": {"PET-MAD": {"starts": 126, "forms": 16, "paths": 102}, "r²SCAN": {"forms": 3, "paths": 1}}, "forms": [{"form": "A", "Cl": {"height_A": -4.4, "neighbours_A": {"Rh": [2.15, 2.15, 2.15, 2.15, 2.15, 2.15]}, "next_atom_beyond_those_A": 3.32, "Voronoi_volume_A3": 9.9, "from_the_nearest_Rh_site_A": 1.89, "Bader_charge_e": -0.42}, "over_the_lowest_form_eV": {"r²SCAN": 0.0}}, {"form": "B", "Cl": {"height_A": -3.86, "neighbours_A": {"Rh": [2.06, 2.06, 2.06, 2.07]}, "next_atom_beyond_those_A": 3.13, "Voronoi_volume_A3": 11.9, "from_the_nearest_Rh_site_A": 1.64, "Bader_charge_e": -0.31}, "over_the_lowest_form_eV": {"r²SCAN": 0.33}}], "lowest_form_over_the_lowest_state_of_Cl_here_eV": {"r²SCAN": 2.5, "PBEsol": 2.53, "RPBE": 2.34}, "main_hops": [{"hop": 1, "between_forms": ["A", "B"], "atoms_that_move_A": [["Cl", 1.64]], "Cl_at_the_top": {"height_A": -4.1, "neighbours_A": {"Rh": [2.05, 2.05, 2.05, 2.41, 2.6, 2.6, 2.61]}, "next_atom_beyond_those_A": 3.13, "Voronoi_volume_A3": 11.1, "Bader_charge_e": -0.4}, "top_over_its_two_ends_eV": {"r²SCAN": [1.27, 0.94]}, "top_over_the_lowest_form_eV": {"r²SCAN": 1.27}}], "lowest_route_along_[-101]": {"hops_in_a_repeat": 2, "repeat_A": {"[-101]": 1.34, "[1-21]": 2.33}, "highest_hop": 1, "migration_barrier_eV": {"r²SCAN": 1.27, "PBEsol": 1.41, "RPBE": 1.13}}, "lowest_route_along_[1-21]": {"hops_in_a_repeat": 2, "repeat_A": {"[-101]": 1.34, "[1-21]": 2.33}, "highest_hop": 1, "migration_barrier_eV": {"r²SCAN": 1.27, "PBEsol": 1.41, "RPBE": 1.13}}}], "result": {"in the perfect crystal": {"carried_in_r²SCAN_by": "Cl in place of Rh, with one Rh vacancy", "activation_energy_eV": {"r²SCAN": 2.73, "PBEsol": 3.18, "RPBE": 2.6}}, "along [-101]": {"carried_in_r²SCAN_by": "Cl in place of Rh, with one Rh vacancy", "activation_energy_eV": {"r²SCAN": 2.65, "PBEsol": 3.08, "RPBE": 2.52}}, "along [1-21]": {"carried_in_r²SCAN_by": "Cl in place of Rh, with one Rh vacancy", "activation_energy_eV": {"r²SCAN": 2.65, "PBEsol": 3.08, "RPBE": 2.52}}, "segregation_energy_eV_negative_if_bound": {"r²SCAN": -0.12, "PBEsol": -0.1, "RPBE": -0.13}, "easiest_top_over_the_lowest_state_in_the_perfect_crystal_eV": {"r²SCAN": 2.53, "PBEsol": 2.99, "RPBE": 2.39}, "easiest_direction_less_the_perfect_crystal_eV": {"r²SCAN": -0.08, "PBEsol": -0.09, "RPBE": -0.07}, "agreement": "The methods agree on the sign. In r²SCAN, PBEsol and RPBE the activation energy is lower along the interface. They span 0.02 eV, or 22% of the largest.", "with_the_segregation_energy_counted": {"about": "That difference plus the segregation energy is the change in the activation energy of the flux of Cl, while it's dilute and in equilibrium with the perfect crystal. A strongly bound one soon fills its sites, and then gains less.", "easiest_direction_less_the_perfect_crystal_eV": {"r²SCAN": -0.2, "PBEsol": -0.19, "RPBE": -0.2}, "agreement": "The methods agree on the sign. In r²SCAN, PBEsol and RPBE that flux has a lower activation energy along the interface. They span 0.01 eV, or 5% of the largest."}, "log10_rates": {"about": "The common logarithm of (kT/h) exp(−E/kT), per second, with that activation energy as E. The prefactor is assumed, and entropies and correlation are left out, so it may be off by a few powers of ten.", "at_100_C": {"easiest direction": {"r²SCAN": -22.9, "PBEsol": -28.7, "RPBE": -21.1, "spread": 7.6}, "perfect crystal": {"r²SCAN": -24.0, "PBEsol": -30.1, "RPBE": -22.2, "spread": 7.9}}, "at_400_C": {"easiest direction": {"r²SCAN": -6.7, "PBEsol": -9.9, "RPBE": -5.7, "spread": 4.2}, "perfect crystal": {"r²SCAN": -7.3, "PBEsol": -10.7, "RPBE": -6.3, "spread": 4.4}}}}, "structures": {"of": "Cl in place of Rh, with one Rh vacancy, at the interface, relaxed in r²SCAN", "cell_A": [[8.0618, 4.6545, 0.0], [-8.0618, 4.6545, 0.0], [1.3436, -0.7757, 23.9322]], "interface_at_z_A": 11.97, "symbols": "Ru Ru Ru Ru Ru Ru Ru Ru Ru Ru Ru Ru Rh Rh Rh Rh Rh Rh Rh Rh Rh Rh Rh Rh Ru Ru Ru Ru Ru Ru Ru Ru Ru Ru Ru Ru Ru Ru Ru Ru Ru Ru Ru Ru Ru Ru Ru Ru Ru Ru Ru Ru Ru Ru Ru Ru Ru Ru Ru Ru Rh Rh Rh Rh Rh Rh Rh Rh Rh Rh Rh Rh Rh Rh Rh Rh Rh Rh Rh Rh Rh Rh Rh Rh Rh Rh Rh Rh Rh Rh Rh Rh Rh Rh Rh Rh Rh Rh Rh Rh Rh Rh Rh Rh Rh Rh Rh Rh Rh Rh Rh Rh Rh Rh Rh Rh Rh Rh Rh Rh Rh Rh Rh Rh Rh Rh Rh Rh Rh Rh Cl", "lowest_form_A": [[-1.35, 2.33, 19.42], [-2.7, 4.66, 19.42], [2.68, 0.0, 19.42], [1.33, 2.33, 19.42], [-0.01, 4.66, 19.42], [4.02, 2.33, 19.42], [2.68, 4.66, 19.42], [1.33, 6.99, 19.42], [6.71, 2.33, 19.42], [5.36, 4.66, 19.42], [4.02, 6.99, 19.42], [8.05, 4.66, 19.42], [-4.04, 3.88, 21.58], [-5.38, 6.21, 21.58], [-0.01, 1.56, 21.58], [-1.35, 3.88, 21.58], [-2.7, 6.21, 21.58], [1.33, 3.88, 21.58], [-0.01, 6.21, 21.58], [-1.35, 8.54, 21.58], [4.02, 3.88, 21.58], [2.68, 6.21, 21.58], [1.33, 8.54, 21.58], [5.36, 6.21, 21.58], [-4.05, 3.88, 13.07], [-1.36, 2.33, 15.17], [-4.04, 3.88, 17.3], [-5.39, 6.21, 13.05], [-2.7, 4.66, 15.17], [-5.39, 6.21, 17.3], [-0.02, 1.56, 13.04], [2.67, 0.0, 15.17], [-0.01, 1.56, 17.3], [-1.36, 3.88, 13.05], [1.33, 2.33, 15.16], [-1.35, 3.89, 17.3], [-2.7, 6.21, 13.05], [-0.02, 4.65, 15.16], [-2.7, 6.21, 17.3], [1.32, 3.88, 13.05], [4.02, 2.33, 15.17], [1.33, 3.89, 17.3], [-0.02, 6.21, 13.05], [2.67, 4.66, 15.16], [-0.01, 6.21, 17.3], [-1.36, 8.53, 13.05], [1.33, 6.98, 15.16], [-1.35, 8.54, 17.3], [4.02, 3.87, 13.04], [6.7, 2.33, 15.16], [4.02, 3.88, 17.3], [2.68, 6.21, 13.05], [5.36, 4.66, 15.16], [2.68, 6.21, 17.3], [1.34, 8.54, 13.05], [4.02, 6.98, 15.17], [1.33, 8.54, 17.3], [5.36, 6.21, 13.05], [8.05, 4.66, 15.16], [5.36, 6.21, 17.3], [-2.69, 3.11, 23.81], [-2.69, 3.11, 2.07], [-1.35, 2.34, 4.27], [-4.01, 3.9, 6.42], [-1.35, 2.32, 10.88], [-4.04, 5.44, 23.82], [-4.04, 5.44, 2.07], [-2.69, 4.67, 4.25], [-5.37, 6.22, 6.48], [-2.72, 4.65, 10.94], [1.34, 0.78, 23.81], [1.34, 0.78, 2.08], [2.69, 0.01, 4.27], [-0.01, 1.57, 6.47], [1.36, 0.79, 8.65], [2.64, -0.01, 10.91], [-0.01, 3.11, 23.82], [0.0, 3.1, 2.08], [1.34, 2.34, 4.27], [-1.32, 3.89, 6.43], [-0.02, 3.09, 8.65], [1.34, 2.31, 10.87], [-1.35, 5.44, 23.82], [-1.35, 5.44, 2.07], [0.01, 4.67, 4.26], [-2.68, 6.24, 6.43], [-1.32, 5.45, 8.6], [-0.02, 4.63, 10.87], [2.68, 3.11, 23.82], [2.68, 3.11, 2.07], [4.03, 2.33, 4.27], [1.35, 3.89, 6.47], [2.69, 3.09, 8.65], [4.01, 2.34, 10.87], [1.34, 5.44, 23.81], [1.34, 5.44, 2.08], [2.69, 4.66, 4.27], [0.02, 6.23, 6.45], [1.33, 5.44, 8.65], [2.67, 4.65, 10.88], [-0.01, 7.76, 23.81], [-0.01, 7.76, 2.08], [1.35, 7.0, 4.27], [-1.34, 8.54, 6.47], [-0.01, 7.76, 8.65], [1.31, 6.97, 10.89], [5.37, 3.11, 23.82], [5.37, 3.12, 2.08], [6.72, 2.34, 4.26], [4.04, 3.88, 6.47], [5.35, 3.1, 8.65], [6.68, 2.34, 10.87], [4.03, 5.44, 23.81], [4.03, 5.44, 2.08], [5.38, 4.66, 4.27], [2.71, 6.21, 6.47], [4.04, 5.44, 8.65], [5.35, 4.67, 10.87], [2.68, 7.76, 23.82], [2.68, 7.76, 2.07], [4.03, 6.99, 4.27], [1.34, 8.57, 6.47], [2.65, 7.74, 8.68], [4.0, 6.96, 10.91], [6.71, 5.44, 23.81], [6.72, 5.44, 2.07], [8.06, 4.67, 4.27], [5.38, 6.22, 6.48], [6.7, 5.45, 8.65], [8.04, 4.65, 10.88], [-3.35, 4.24, 8.68]], "top_of_the_easiest_route_A": [[-1.35, 2.33, 19.42], [-2.7, 4.66, 19.42], [2.68, 0.0, 19.42], [1.33, 2.33, 19.42], [-0.01, 4.66, 19.42], [4.02, 2.33, 19.42], [2.68, 4.66, 19.42], [1.33, 6.99, 19.42], [6.71, 2.33, 19.42], [5.36, 4.66, 19.42], [4.02, 6.99, 19.42], [8.05, 4.66, 19.42], [-4.04, 3.88, 21.58], [-5.38, 6.21, 21.58], [-0.01, 1.56, 21.58], [-1.35, 3.88, 21.58], [-2.7, 6.21, 21.58], [1.33, 3.88, 21.58], [-0.01, 6.21, 21.58], [-1.35, 8.54, 21.58], [4.02, 3.88, 21.58], [2.68, 6.21, 21.58], [1.33, 8.54, 21.58], [5.36, 6.21, 21.58], [-4.05, 3.87, 13.08], [-1.36, 2.32, 15.18], [-4.04, 3.88, 17.31], [-5.4, 6.2, 13.05], [-2.7, 4.64, 15.17], [-5.39, 6.21, 17.31], [-0.01, 1.53, 13.07], [2.67, -0.01, 15.17], [-0.01, 1.55, 17.31], [-1.35, 3.86, 13.06], [1.33, 2.32, 15.17], [-1.35, 3.88, 17.31], [-2.7, 6.19, 13.05], [-0.02, 4.64, 15.17], [-2.7, 6.21, 17.31], [1.32, 3.87, 13.05], [4.02, 2.31, 15.17], [1.33, 3.88, 17.31], [-0.03, 6.17, 13.04], [2.67, 4.64, 15.16], [-0.01, 6.21, 17.3], [-1.36, 8.52, 13.06], [1.32, 6.97, 15.16], [-1.36, 8.53, 17.3], [4.01, 3.85, 13.05], [6.7, 2.32, 15.16], [4.02, 3.88, 17.31], [2.67, 6.19, 13.05], [5.36, 4.64, 15.16], [2.67, 6.2, 17.3], [1.34, 8.52, 13.06], [4.01, 6.97, 15.17], [1.33, 8.53, 17.3], [5.36, 6.19, 13.07], [8.05, 4.64, 15.16], [5.36, 6.2, 17.31], [-2.69, 3.12, 23.81], [-2.69, 3.13, 2.06], [-1.34, 2.37, 4.25], [-4.03, 3.95, 6.39], [-1.36, 2.27, 10.96], [-4.04, 5.45, 23.81], [-4.04, 5.46, 2.06], [-2.7, 4.7, 4.22], [-5.38, 6.26, 6.48], [-2.71, 4.62, 10.94], [1.34, 0.79, 23.81], [1.34, 0.8, 2.07], [2.68, 0.04, 4.26], [-0.02, 1.65, 6.54], [1.35, 0.84, 8.66], [2.64, -0.03, 10.92], [-0.0, 3.12, 23.81], [0.01, 3.13, 2.07], [1.34, 2.37, 4.27], [-1.32, 4.01, 6.3], [-1.51, 2.99, 8.53], [1.33, 2.3, 10.87], [-1.35, 5.45, 23.81], [-1.34, 5.46, 2.05], [0.03, 4.71, 4.22], [-2.69, 6.28, 6.41], [-1.3, 5.54, 8.59], [-0.02, 4.61, 10.84], [2.68, 3.12, 23.81], [2.68, 3.13, 2.07], [4.02, 2.37, 4.26], [1.34, 3.92, 6.47], [2.65, 3.09, 8.65], [4.0, 2.31, 10.88], [1.34, 5.45, 23.81], [1.35, 5.46, 2.06], [2.7, 4.69, 4.27], [0.04, 6.26, 6.44], [1.33, 5.4, 8.64], [2.65, 4.63, 10.87], [-0.0, 7.78, 23.81], [-0.0, 7.79, 2.08], [1.36, 7.03, 4.26], [-1.33, 8.56, 6.46], [0.04, 7.74, 8.64], [1.31, 6.95, 10.89], [5.37, 3.12, 23.81], [5.37, 3.14, 2.07], [6.73, 2.37, 4.25], [4.03, 3.92, 6.47], [5.31, 3.08, 8.64], [6.68, 2.32, 10.87], [4.03, 5.45, 23.81], [4.03, 5.46, 2.08], [5.38, 4.7, 4.28], [2.71, 6.24, 6.47], [4.03, 5.45, 8.66], [5.33, 4.64, 10.9], [2.68, 7.78, 23.81], [2.69, 7.78, 2.07], [4.04, 7.02, 4.27], [1.34, 8.61, 6.47], [2.66, 7.74, 8.7], [3.99, 6.93, 10.92], [6.71, 5.45, 23.81], [6.72, 5.46, 2.07], [8.06, 4.7, 4.28], [5.4, 6.27, 6.51], [6.72, 5.24, 8.71], [8.06, 4.62, 10.9], [-3.44, 4.37, 8.68]]}, "run_times": ["search for forms and paths on the learned potential PET-MAD, 20 runs (107 to 133 atoms): 2 to 721 s each on 8 vCPUs (AMD EPYC, Intel Xeon).", "search for forms and paths on the learned potential PET-MAD, 2 runs (131 to 133 atoms): 871 to 1,786 s each on 16 vCPUs (AMD EPYC).", "force constants on the learned potential PET-MAD, from which DFT's optimiser starts, 8 runs (131 to 133 atoms): 42 to 122 s each on 8 vCPUs (AMD EPYC).", "r²SCAN relaxations of forms, paths and saddles in the DFT code, 11 runs (131 to 133 atoms): 15 to 107 s each on one H100.", "r²SCAN single point, with a search for lower electronic states, in the DFT code, 15 runs (107 to 133 atoms): 35 to 75 s each on one H100.", "PBEsol stresses of the perfect crystal, for its lattice, in the DFT code (1 atoms): 6 s on 16 vCPUs (AMD EPYC).", "PBEsol single point, with a search for lower electronic states, in the DFT code, 8 runs (108 to 133 atoms): 27 to 38 s each on one H100.", "RPBE stresses of the perfect crystal, for its lattice, in the DFT code (1 atoms): 5 s on 16 vCPUs (AMD EPYC).", "RPBE single point, with a search for lower electronic states, in the DFT code, 8 runs (108 to 133 atoms): 20 to 34 s each on one H100.", "r²SCAN single point, with a search for lower electronic states, in the DFT code, 2 runs (108 to 132 atoms): 39 to 47 s each on one H200.", "PBEsol single point, with a search for lower electronic states, in the DFT code, 3 runs (109 to 132 atoms): 217 to 998 s each on 16 vCPUs (AMD EPYC, Intel Xeon).", "RPBE single point, with a search for lower electronic states, in the DFT code, 3 runs (109 to 132 atoms): 337 to 557 s each on 16 vCPUs (Intel Xeon).", "r²SCAN relaxations of forms, paths and saddles in the DFT code, 7 runs (107 to 109 atoms): 386 to 1,886 s each on 8 vCPUs (AMD EPYC, Intel Xeon).", "PBEsol single point, with a search for lower electronic states, in the DFT code, 2 runs (107 atoms): 249 to 360 s each on 8 vCPUs (AMD EPYC, Intel Xeon).", "RPBE single point, with a search for lower electronic states, in the DFT code, 2 runs (107 atoms): 237 to 432 s each on 8 vCPUs (AMD EPYC, Intel Xeon).", "r²SCAN single point, with a search for lower electronic states, in the DFT code, 3 runs (109 atoms): 240 to 872 s each on 16 vCPUs (AMD EPYC, Intel Xeon).", "PBEsol single point, with a search for lower electronic states, in the DFT code (108 atoms): 25 s on one H200.", "RPBE single point, with a search for lower electronic states, in the DFT code (108 atoms): 25 s on one H200."]}